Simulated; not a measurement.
{"series": "Local modes of B_Si–Fe_i in silicon, by charge", "what_changes": "the charge", "about": "These values are gathered from the members' own records, and the series may have further members that aren't given here. A pair of members is compared in the methods that have both. The methods disagree on it if two put it in opposite orders, each by more than any stated margin, and it's otherwise too close to tell if one is within that margin. Signs are counted likewise. A percentage is null where the mean size is within the margin. Agreement between methods doesn't show that they're right.", "quantities": [{"quantity": "the harmonic wavenumber of the highest local vibrational mode of the defect's light atoms and their neighbours, in cm⁻¹", "methods_and_checks": ["Plane-wave PAW DFT in VASP, by finite displacements, in cells of 64 to 224 sites. Each method relaxes the defect itself, on one fixed lattice. A mode counts as local only outside the host's phonon bands, so a defect with none may still vibrate faster than one whose mode lies in a gap between them. Another method's value is for the mode that is highest in r²SCAN, though it may not be that method's own highest. It's r²SCAN's value times their ratio, which may be from a smaller cell or fewer k-points. A small v is a vacancy. For modes of heavier atoms, r²SCAN passed a check against 45 measured lines in semiconductors, with none in an oxide. It found no mode for one. Its harmonic values of the rest were 2.0% off on average and 9% at worst, and its changes between defects in one host were 8% off, with the right sign in 269 of the 270 that were over 3%. HSE06 was about 2% off, and PBEsol and RPBE 3 to 4% too low."], "members": [{"member": "0", "note": "In r²SCAN it lies 24% above the host's phonon bands. The light atom with the largest share is B (85%), which is nearest to Si at 2.08 Å and Si at 2.12 Å.", "r²SCAN": 646.0, "HSE06": 672.0, "PBEsol": 639.0, "RPBE": 643.0}, {"member": "+1", "note": "In r²SCAN it lies 19% above the host's phonon bands. The light atom with the largest share is B (85%), which is nearest to Si at 2.10 Å and Si at 2.12 Å.", "r²SCAN": 617.0, "HSE06": 639.0, "PBEsol": 621.0, "RPBE": 621.0}], "agreement": {"margin": 10.0, "all methods": {"on_each_member's_sign": {"agree": 2, "disagree": 0}, "on_each_pair's_order": {"agree": 1, "disagree": 0}}, "HSE06 against r²SCAN": {"on_each_member's_sign": {"agree": 2, "disagree": 0}, "on_each_pair's_order": {"agree": 1, "disagree": 0}, "mean_difference": 24.0, "mean_absolute_difference_as_percent_of_the_mean_size": 3.8, "mean_absolute_difference_in_changes_between_members_as_percent_of_their_mean_size": 13.8}, "PBEsol against r²SCAN": {"on_each_member's_sign": {"agree": 2, "disagree": 0}, "on_each_pair's_order": {"agree": 1, "disagree": 0}, "mean_difference": -1.5, "mean_absolute_difference_as_percent_of_the_mean_size": 0.9, "mean_absolute_difference_in_changes_between_members_as_percent_of_their_mean_size": 37.9}, "RPBE against r²SCAN": {"on_each_member's_sign": {"agree": 2, "disagree": 0}, "on_each_pair's_order": {"agree": 1, "disagree": 0}, "mean_difference": 0.5, "mean_absolute_difference_as_percent_of_the_mean_size": 0.6, "mean_absolute_difference_in_changes_between_members_as_percent_of_their_mean_size": 24.1}}}]}